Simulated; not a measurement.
{"formula": "TiSnF6", "space_group": "P2/c", "property": "band gap", "method": {"name": "HSE06, without phonons or spin–orbit coupling, but for the values that name the coupling", "program": "dft", "known_error": "We have no test on such crystals, and in our tests on other compounds of early transition metals HSE06 was usually wider than the measured gap, mostly an edge of absorption, by 0.4 to 1.0 eV."}, "notes": ["The change that spin–orbit coupling makes to the gap is from HSE06 made self-consistent with it.", "Coordinates of k are in the reciprocal axes of the conventional cell."], "caution": "The crystal's structure or ground state is in some doubt; see the notes after the results.", "structure": {"cell": {"a": 6.61, "b": 5.422, "c": 9.391, "beta": 133.08}, "sites": [["Ti", "2e", 0, 0.0433, 0.25], ["Sn", "2f", 0.5, 0.3472, 0.25], ["F", "4g", 0.1638, 0.2719, 0.4401], ["F", "4g", 0.1715, 0.2149, 0.938], ["F", "4g", 0.3102, 0.0434, 0.2719]], "relaxed_in": "r²SCAN+rVV10", "starting_structure": "a guess, made by putting other elements into another crystal's structure, and relaxing or resizing it with learned potentials"}, "values": {"band_gap_eV": 4.33, "gap_type": "direct", "valence_top_at": "zone-boundary point k = (0, 0.5, 0)", "conduction_bottom_at": "zone-boundary point k = (0, 0.5, 0)", "least_direct_gap_eV": 4.33, "band_gap_with_spin_orbit_eV": 4.32, "least_direct_gap_with_spin_orbit_eV": 4.32}, "ground_state": {"method": "r²SCAN+rVV10", "program": "dft", "energy_above_hull_meV_per_atom": 31, "band_gap_eV": 3.26, "band_gap_with_spin_orbit_eV": 3.25, "magnetic_order": "none"}, "notes_on_the_results": {"notes": ["The remaining notes are on the crystal's structure and ground state.", "The crystal lies 31 meV per atom above another structure of this formula, one from our own calculations in space group P-1."]}, "run_times": {"this_property": ["HSE06 single point with band energies, 2 runs (16 atoms): 9 s (3×3×3 k-mesh, bands at 1 k-point) and 11 s (24 k-points, bands at 6 k-points) on 16 vCPUs (AMD EPYC).", "HSE06+SOC single point with band energies (16 atoms, 3×3×3 k-mesh, bands at 1 k-point): 2.5 min on 16 vCPUs (Intel Xeon).", "Together these used 46 vCPU-minutes."]}}